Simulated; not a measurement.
{"title": "A molecule breaks one of a surface atom's bonds (the etchant: HCl; the proton's relay: none; the surface: amorphous Si₂N₂O with 1.7 NH₂, 3.4 OH and 3.4 NH per nm²; the site: 2; the bond: to *O (a back bond); the atom's end groups: F₂; the atom's bonds to the solid: 2; the earlier steps: 1 × HF)", "sort": "a molecule breaks one of a surface atom's bonds", "series": [{"series": "A molecule breaks one of a surface atom's bonds (the proton's relay: none; the surface: amorphous Si₂N₂O with 1.7 NH₂, 3.4 OH and 3.4 NH per nm²; the site: 2; the bond: to *O (a back bond); the atom's end groups: F₂; the atom's bonds to the solid: 2; the earlier steps: 1 × HF)", "what_changes": "the etchant", "here": "HCl"}, {"series": "A molecule breaks one of a surface atom's bonds (the etchant: HCl; the proton's relay: none; the atom's end groups: F₂; the atom's bonds to the solid: 2; the earlier steps: 1 × HF; the kind of bond: one to the solid)", "what_changes": "the surface and its site, and where an atom has unlike bonds the one that breaks", "here": "amorphous Si₂N₂O with 1.7 NH₂, 3.4 OH and 3.4 NH per nm²; site 2; (*O)₂SiF₂; bond to *O (a back bond)"}, {"series": "A molecule breaks one of a surface atom's bonds (the etchant: HCl; the proton's relay: none; the surface: amorphous Si₂N₂O with 1.7 NH₂, 3.4 OH and 3.4 NH per nm²; the site: 2; the atom's end groups at first: F; the kind of bond: one to the solid; the earlier steps' gas: HF)", "what_changes": "the number of earlier steps on that atom, and where an atom has unlike bonds the one that breaks", "here": "1, (*O)₂SiF₂, bond to *O (a back bond)"}], "method": "The structures were to be converged with r²SCAN+rVV10 on a slab, in VASP 6.6.1, after any search for them with a learned potential.", "no_result": "An earlier step's product didn't relax, or didn't hold together, in DFT. ", "run_times": ["r²SCAN+rVV10 relaxation in VASP, with the learned potential PET-MAD choosing the steps (113 atoms): 473 s on 16 vCPUs (AMD EPYC).", "r²SCAN+rVV10 single point in VASP, after a rough start in RPBE, 3 runs (113 to 115 atoms): 223 to 973 s each on 32 vCPUs (AMD EPYC, Intel Xeon).", "search for the lowest product with the learned potential PET-MAD and D3(BJ) (115 atoms): 600 s on 16 vCPUs (AMD EPYC).", "r²SCAN+rVV10 relaxation in VASP, with the learned potential PET-MAD choosing the steps, 2 runs (113 to 115 atoms): 249 to 368 s each on 32 vCPUs (AMD EPYC).", "r²SCAN+rVV10 relaxation of a molecule in VASP, with the learned potential PET-MAD choosing the steps (2 atoms): 112 s on 8 vCPUs (AMD EPYC).", "r²SCAN+rVV10 single point of a molecule in VASP, after a rough start in RPBE (2 atoms): 94 s on 8 vCPUs (AMD EPYC)."]}